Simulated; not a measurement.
{"subject": "Segregation of Si to the Σ7 (321)[-111] symmetric tilt boundary of Mo (bcc)", "series": ["Guests at the Σ7 (321)[-111] symmetric tilt boundary of Mo (bcc), in which the guest changes", "Si at the grain boundaries of Mo (bcc), in which the boundary changes", "Si at the Σ7 (321)[-111] symmetric tilt boundary of bcc metals, in which the host changes"], "method": "Plane-wave PAW r²SCAN, at a cutoff of 450 eV, with no spin–orbit coupling, zero-point energy or entropy. The periodic cell has 150 sites and one guest for every 0.93 nm² of the boundary, 9.3 Å from its images. Its size is fixed, and its second boundary, whose atoms are held, is 12.9 Å away. The learned potential PET-MAD proposed forms at the boundary from 66 starts. r²SCAN relaxed 7 of those forms, mostly the likeliest to be lowest. The perfect crystal, in a cell of 128 sites, was searched likewise. The starts had the guest both on sites and in holes, and an atom that it replaces goes to the perfect crystal. A guest beside a vacancy wasn't tried, and a large one may lie lower there. Relaxations ran to 0.015 eV/Å, looser than the program's default, on 4 k-points with a Gaussian smearing of 0.25 eV. Each energy is a single point on 26 k-points, at a smearing of 0.15 eV, with a search for lower electronic states, extrapolated to no smearing. In those the program solves a few k-points and interpolates to the rest, which isn't its default, and the search's trials take a coarser mesh. The other cells' meshes are about as dense. The other methods are such single points on r²SCAN's lowest structures, scaled to their own volume of Mo: PBEsol (300 eV, lengths × 0.9932) and RPBE (300 eV, lengths × 1.008). Neighbours are an element's atoms up to 1.25 times as far as its nearest. A segregation energy is a form's energy less that of the guest's lowest form in the perfect crystal, so a negative one means that the boundary binds it. Whether the guest would dissolve or precipitate isn't tested.", "known_errors": "In our tests on 14 cases in metals, twice the area moved the lowest segregation energy by 0.04 eV on average (6% of the mean size, and at most 0.20 eV), and the change in the work of separation by 0.05 eV on average (5% of the mean size, and at most 0.39 eV). Harder searches on other potentials found a form over 0.05 eV lower, in the bulk or at the boundary, in none of 40 random cases, and on the faces in 1 of 40.", "lab_check": "This sort missed its lab check, of segregation energies in metals. Differences between guests' enthalpies in one metal were off by 0.43 eV, or 139% of their measured size. The median of three of our higher-energy boundaries stood for a polycrystal. Ours is the lowest site's energy at 0 K, while a measurement is made hot, and averages over many sites.", "clean_boundary": {"method": "r²SCAN", "crystal": "bcc", "sigma": 7, "disorientation_deg": 38.21, "energy_J_m2": 1.988, "excess_volume_A": 0.24, "work_of_separation_J_m2": 4.53, "roomiest_hole_radius_A": 2.08, "roomiest_hole_radius_in_the_bulk_A": 1.76, "repeat_in_coincidence_cells": 1, "found_by": "A search of 2,444 trials on interatomic potentials, ranked by the learned PET-MAD, varied the grains' slide, the boundary's number of atoms and its repeat, at the crystal's composition. r²SCAN relaxed the lowest candidates, and this is the lowest of those that ended soundly, or the simplest that ties with it."}, "in_the_perfect_crystal": [{"form": "in place of Mo", "r²SCAN": {"site_without_the_guest": {"neighbours": "14 Mo at a mean 2.91 Å", "Voronoi_volume_A3": 15.6}, "guest_to_neighbours_A": {"Mo": [2.74, 2.74, 2.74, 2.74, 2.74, 2.74, 2.74, 2.74, 3.11, 3.11, 3.11, 3.11, 3.11, 3.11]}, "guest_Voronoi_volume_A3": 15.6, "largest_move_of_the_host_A": 0.04, "guest_Bader_charge_e": -0.56}}], "at_the_boundary": [{"form": "in place of Mo, 0.5 Å from the plane (the tightest site)", "such_places_per_nm2": 5.38, "r²SCAN": {"site_without_the_guest": {"neighbours": "11 Mo at a mean 2.80 Å", "Voronoi_volume_A3": 15.5}, "guest_to_neighbours_A": {"Mo": [2.5, 2.54, 2.59, 2.67, 2.69, 2.72, 2.74, 2.86, 2.95, 2.98, 3.07, 3.12]}, "guest_Voronoi_volume_A3": 14.7, "largest_move_of_the_host_A": 0.14, "guest_Bader_charge_e": -0.61, "segregation_energy_eV": -1.01}}, {"form": "in place of Mo, 1.8 Å from the plane", "such_places_per_nm2": 5.38, "r²SCAN": {"site_without_the_guest": {"neighbours": "11 Mo at a mean 2.80 Å", "Voronoi_volume_A3": 15.7}, "guest_to_neighbours_A": {"Mo": [2.52, 2.53, 2.65, 2.66, 2.68, 2.69, 2.76, 2.81, 2.93, 2.98, 3.0]}, "guest_Voronoi_volume_A3": 14.8, "largest_move_of_the_host_A": 0.19, "guest_Bader_charge_e": -0.61, "segregation_energy_eV": -0.92}}, {"form": "in place of Mo, 2.0 Å from the plane", "such_places_per_nm2": 5.38, "r²SCAN": {"site_without_the_guest": {"neighbours": "13 Mo at a mean 2.88 Å", "Voronoi_volume_A3": 15.7}, "guest_to_neighbours_A": {"Mo": [2.59, 2.64, 2.68, 2.72, 2.76, 2.78, 2.78, 2.79, 2.95, 3.0, 3.04, 3.12]}, "guest_Voronoi_volume_A3": 15.4, "largest_move_of_the_host_A": 0.16, "guest_Bader_charge_e": -0.55, "segregation_energy_eV": -0.27}}, {"form": "in place of Mo, 0.8 Å from the plane", "such_places_per_nm2": 5.38, "r²SCAN": {"site_without_the_guest": {"neighbours": "13 Mo at a mean 2.92 Å", "Voronoi_volume_A3": 16.4}, "guest_to_neighbours_A": {"Mo": [2.63, 2.71, 2.74, 2.75, 2.77, 2.78, 2.78, 2.83, 3.03, 3.05, 3.12, 3.23, 3.26]}, "guest_Voronoi_volume_A3": 16.2, "largest_move_of_the_host_A": 0.11, "guest_Bader_charge_e": -0.61, "segregation_energy_eV": -0.23}}, {"form": "in place of Mo, 2.9 Å from the plane", "such_places_per_nm2": 5.38, "r²SCAN": {"site_without_the_guest": {"neighbours": "13 Mo at a mean 2.88 Å", "Voronoi_volume_A3": 15.5}, "guest_to_neighbours_A": {"Mo": [2.6, 2.62, 2.66, 2.7, 2.75, 2.78, 2.79, 2.92, 2.97, 2.99, 3.06, 3.06]}, "guest_Voronoi_volume_A3": 15.4, "largest_move_of_the_host_A": 0.08, "guest_Bader_charge_e": -0.55, "segregation_energy_eV": -0.19}}, {"form": "interstitial, 0.7 Å from the plane", "such_places_per_nm2": 5.38, "r²SCAN": {"nearest_site_of_the_clean_cell_A": 1.71, "guest_to_neighbours_A": {"Mo": [2.3, 2.4, 2.44, 2.56, 2.59, 2.6, 2.68]}, "guest_Voronoi_volume_A3": 14.1, "largest_move_of_the_host_A": 0.6, "guest_Bader_charge_e": -0.43, "segregation_energy_eV": -0.15}}, {"form": "in place of Mo, 0.9 Å from the plane (the roomiest site)", "such_places_per_nm2": 5.38, "r²SCAN": {"site_without_the_guest": {"neighbours": "12 Mo at a mean 2.96 Å", "Voronoi_volume_A3": 18.0}, "guest_to_neighbours_A": {"Mo": [2.67, 2.68, 2.71, 2.75, 2.76, 2.82, 2.84, 3.05, 3.06, 3.15, 3.22, 3.27]}, "guest_Voronoi_volume_A3": 17.5, "largest_move_of_the_host_A": 0.15, "guest_Bader_charge_e": -0.56, "segregation_energy_eV": 0.04}}], "lowest_form": {"segregation_energy_eV": {"r²SCAN": -1.01, "PBEsol": -0.92, "RPBE": -0.91}, "agreement": "The methods agree on the sign. In r²SCAN, PBEsol and RPBE the boundary binds the guest. They span 0.10 eV, or 10% of the largest."}, "cohesion": {"method": "The cell is parted at the weakest cut that was found for the clean boundary (others may be as weak) by 13 Å of vacuum, with a dipole correction, and relaxed. The change in the work of separation is the guest's energy on the faces less that in its lowest form at the boundary (Rice and Wang's measure), so a positive one strengthens it and a negative one embrittles it. This is ideal brittle parting, with no plasticity, and it matters only as far as the guest gathers there. r²SCAN relaxed 3 of the potential's forms on the faces.", "lab_check": "This sort passed its lab check, of the sign of a guest's effect on cohesion in metals. Most of those measurements are loose, and the size of the change is unchecked.", "with_the_guest_in_its_lowest_form_on_or_just_under_either_face": {"form": "in place of Mo, in the outermost plane of a face", "r²SCAN": {"site_without_the_guest": {"neighbours": "8 Mo at a mean 2.80 Å"}, "guest_to_neighbours_A": {"Mo": [2.57, 2.63, 2.68, 2.7, 2.72, 2.95, 2.95, 3.04]}, "largest_move_of_the_host_A": 0.1, "guest_Bader_charge_e": -0.62, "change_in_work_function_eV": 0.02, "segregation_energy_eV": -1.54}, "change_in_work_of_separation_eV_per_guest": {"r²SCAN": -0.53, "PBEsol": -0.48, "RPBE": -0.49}, "at_this_coverage": {"r²SCAN": {"J_m2": -0.09, "percent_of_the_clean_work": -2.0}}, "agreement": "The methods agree on the sign. In r²SCAN, PBEsol and RPBE it lowers the work of separation of the boundary. They span 0.05 eV, or 9% of the largest."}, "with_the_guest_left_where_that_cut_finds_it": "the same form"}, "structure": {"about": "The lowest form at the boundary, relaxed in r²SCAN, in Å, from the guest outwards. The boundary is normal to z.", "cell": [[7.276, 6.806, 0.0], [-6.367, 6.806, 0.0], [0.0, 0.0, 25.746]], "atoms": "Si 0.00 0.00 0.00; Mo -0.98 -0.31 -2.28; Mo -0.90 -0.59 2.30; Mo 0.93 1.93 1.45; Mo 0.89 2.14 -1.32; Mo 2.69 -0.01 -0.02; Mo 0.95 -2.53 0.25; Mo -2.74 -0.04 -0.04; Mo 1.69 -0.30 -2.29; Mo 1.79 -0.57 2.27; Mo -1.79 1.90 1.43; Mo -1.76 -2.49 0.31; Mo -1.82 2.16 -1.32; Mo -0.04 -2.71 -2.95; Mo 0.02 1.39 3.95; Mo -0.04 1.72 -3.87; Mo 0.00 -2.97 3.04; Mo 0.04 4.25 0.34; Mo -3.63 -0.59 2.31; Mo 3.67 1.95 1.45; Mo -3.71 -0.29 -2.35; Mo 3.63 2.18 -1.34; Mo 3.68 -2.55 0.33; Mo 2.69 -2.70 -2.91; Mo -2.77 -2.69 -2.92; Mo 0.86 -0.73 -4.72; Mo -0.92 -4.65 -1.35; Mo 0.92 -1.05 4.77; Mo -2.71 1.40 3.93; Mo -0.91 3.84 3.04; Mo 2.75 1.40 3.94; Mo 2.68 1.72 -3.87; Mo 2.73 -2.98 3.02; Mo 4.46 -0.29 -2.34; Mo -2.73 -2.96 3.04; Mo -2.75 1.72 -3.87; Mo 2.77 4.25 0.32; Mo -0.95 4.11 -2.91; Mo 4.55 -0.58 2.30; Mo -4.54 1.93 1.44; Mo -1.86 -0.74 -4.74; Mo -0.90 -4.87 1.44; Mo 1.81 -4.64 -1.34; Mo -1.81 -1.05 4.79; Mo 1.82 3.84 3.05; Mo 1.78 4.12 -2.92; Mo 5.41 -0.04 -0.04; Mo -5.49 -0.03 -0.04; Mo 3.58 -0.73 -4.72; Mo 3.64 -1.05 4.76; Mo -0.96 -3.14 -5.53; Mo 0.88 -5.08 -3.89; Mo -0.95 1.24 -6.39; Mo -0.91 0.89 6.46; Mo 0.91 3.33 5.60; Mo 1.78 -3.15 -5.53; Mo -4.59 -0.73 -4.74; Mo -0.91 -3.47 5.60; Mo -1.86 -5.08 -3.88; Mo -4.53 -1.05 4.78; Mo 0.86 3.66 -5.52; Mo 0.91 6.22 2.30; Mo 1.77 1.23 -6.39; Mo 0.92 -5.41 3.94; Mo -1.82 3.33 5.59; Mo 1.82 0.88 6.46; Mo 1.82 -3.47 5.59; Mo -6.44 -0.29 -2.34; Mo -1.87 3.66 -5.52; Mo 5.48 1.40 3.94; Mo -0.04 -1.20 -7.25; Mo -3.69 -3.14 -5.53; Mo -3.64 0.88 6.45; Mo 3.64 3.33 5.60; Mo 0.01 5.75 4.78; Mo -3.68 1.24 -6.39; Mo 0.01 -1.55 7.32; Mo -0.05 6.07 -4.74; Mo 2.68 -1.20 -7.25; Mo -2.77 -1.20 -7.25; Mo 4.50 1.24 -6.39; Mo 4.55 0.88 6.46; Mo 2.73 -1.55 7.32; Mo -2.73 -1.55 7.33; Mo -0.05 -5.57 -6.40; Mo -0.01 2.84 8.11; Mo -0.05 3.19 -8.07; Mo 0.00 -5.92 6.46; Mo 0.86 -3.62 -8.07; Mo 0.86 0.75 -8.91; Mo 2.72 2.84 8.11; Mo -2.74 2.84 8.11; Mo 0.89 0.37 8.97; Mo -1.87 -3.62 -8.07; Mo -0.91 5.26 7.32; Mo 0.90 -3.96 8.11; Mo 2.68 3.19 -8.07; Mo -2.78 3.19 -8.07; Mo 5.41 -1.20 -7.25; Mo -1.87 0.75 -8.91; Mo -1.83 0.37 8.97; Mo -5.50 -1.20 -7.25; Mo 1.82 5.26 7.33; Mo -1.83 -3.96 8.11; Mo 3.58 0.75 -8.91; Mo 3.62 0.37 8.97; Mo -0.94 -1.68 -9.81; Mo -4.60 0.75 -8.91; Mo -4.56 0.37 8.98; Mo 1.79 -1.68 -9.81; Mo -0.93 -2.01 9.95; Mo 1.79 -2.01 9.94; Mo -3.67 -1.68 -9.81; Mo -3.66 -2.01 9.94; Mo -0.89 2.37 10.51; Mo -0.96 -6.06 -8.91; Mo 1.84 2.37 10.51; Mo 4.51 -1.68 -9.81; Mo -0.95 2.74 -10.55; Mo 6.35 0.37 8.97; Mo 1.78 2.74 -10.55; Mo 0.88 4.79 9.94; Mo 0.88 5.12 -9.81; Mo 4.52 -2.01 9.94; Mo -0.04 -4.07 -10.55; Mo -3.62 2.37 10.51; Mo 0.02 -4.43 10.51; Mo -0.04 0.25 -11.41; Mo -3.68 2.74 -10.55; Mo -0.06 -0.05 11.54; Mo -2.77 -4.07 -10.55; Mo 4.56 2.37 10.51; Mo 2.69 0.25 -11.41; Mo -2.77 0.25 -11.41; Mo 2.67 -0.05 11.54; Mo -2.79 -0.05 11.54; Mo 5.42 0.25 -11.41; Mo -5.49 0.25 -11.41; Mo 0.84 -2.07 -12.51; Mo 5.40 -0.05 11.54; Mo -5.52 -0.05 11.54; Mo -1.89 -2.07 -12.51; Mo 0.91 2.22 12.83; Mo -1.82 2.22 12.83; Mo 3.57 -2.07 -12.51; Mo -0.07 4.73 -12.51; Mo -4.62 -2.07 -12.51; Mo 3.63 2.22 12.83; Mo -0.91 -4.59 12.83; Mo 1.82 -4.59 12.83"}, "run_times": ["relaxations with the learned potential PET-MAD, which propose the guest's sites, 3 runs (128 to 150 atoms): 60 to 289 s each on 16 vCPUs (AMD EPYC, Intel Xeon).", "r²SCAN relaxation, 14 runs (128 to 151 atoms): 150 to 1,565 s each on 8 vCPUs (AMD EPYC, Intel Xeon).", "r²SCAN single point, with a search for lower electronic states, in the DFT code (128 atoms): 340 s on 16 vCPUs (AMD EPYC).", "r²SCAN single point, with a search for lower electronic states, in the DFT code, 11 runs (128 to 151 atoms): 36 to 61 s each on one H200.", "PBEsol stresses of the perfect crystal, for its lattice, in the DFT code (1 atoms): 5 s on 16 vCPUs (AMD EPYC).", "PBEsol single point, with a search for lower electronic states, in the DFT code, 5 runs (128 to 150 atoms): 22 to 29 s each on one H200.", "PBEsol single point, with a search for lower electronic states, in the DFT code (128 atoms): 144 s on 16 vCPUs (AMD EPYC).", "RPBE stresses of the perfect crystal, for its lattice, in the DFT code (1 atoms): 4 s on 16 vCPUs (AMD EPYC).", "RPBE single point, with a search for lower electronic states, in the DFT code, 5 runs (128 to 150 atoms): 19 to 34 s each on one H200.", "RPBE single point, with a search for lower electronic states, in the DFT code (128 atoms): 100 s on 16 vCPUs (AMD EPYC).", "r²SCAN relaxation, 5 runs (150 to 151 atoms): 15 to 18 s each on one H200."]}